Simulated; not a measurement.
{"subject": "Diffusion of Ag along the Σ5 (310)[001] symmetric tilt boundary of Cu (fcc)", "series": ["Solutes and the host's own atoms diffusing along the Σ5 (310)[001] symmetric tilt boundary of Cu (fcc), in which the moving element changes", "Diffusion of Ag along grain boundaries of Cu (fcc), in which the boundary changes", "Diffusion of Ag along the Σ5 (310)[001] symmetric tilt boundary of metals, in which the host changes"], "method": "Plane-wave PAW r²SCAN, at a cutoff of 450 eV, with no spin–orbit coupling, zero-point energy, tunnelling or entropy. The periodic cell has 160 sites and one defect, 9.1 Å from its images. Its size is fixed, as are the atoms at its second boundary, 11.6 Å away. The perfect crystal's cell has 108 sites, and meshes that are about as dense. A learned potential proposed the defect's forms and the hops between them, some of several atoms at once, within about 4.5 Å of the boundary. An optimiser of ours then relaxed on r²SCAN's forces the forms that might be lowest, and the forms and saddles of the lowest routes, aiming at 0.03 eV/Å, on 4 k-points and with a Gaussian smearing of 0.25 eV. Those runs had no spin. It passed by those of the host's hops that the potential, corrected by the case's DFT results, put about 0.3 eV or more under their route's top. Hops in which atoms pass from site to site in a ring round the cell were left out. Each relaxed hop was traced from end to end, in steps that move no atom by more than about 1 Å, so a short one may have no points but its ends and its top. No frequencies were calculated. Each energy is a single point on 32 k-points, with a search for lower electronic states, extrapolated from a smearing of 0.15 eV. There the program solves a few k-points and interpolates to the rest, and the search's trials take a coarser mesh. The other methods are such single points on r²SCAN's deciding structures, on 32 k-points, scaled to their own volume of Cu: PBEsol (360 eV, lengths × 0.9964) and RPBE (360 eV, lengths × 1.0269). Lengths, charges and moments are r²SCAN's. A route is a chain of hops that carries Ag on without end, at least partly along the named direction, and its migration barrier is its highest point over that defect's lowest form. A guest and its vacancy or extra atom travel together, within about half the cell's width, so routes on which they part are left out. Each activation energy counts from the lowest state in its own cell, so where the boundary binds the mover it can have a higher one than the crystal and still carry more. An activation energy adds the cost of forming that defect from the lowest state of Ag in the same cell, with the host's atoms taken from or given to the perfect crystal.", "known_errors": "In random cases without a gap, a second search, twice as hard and on another potential, changed the easiest direction's value by 0.03 eV on average (2% of the mean value), and by over 0.1 eV in 4 of 32, and the other direction's by 0.02 eV on average (1% of the mean value), and by over 0.1 eV in 3 of 32. In tests, mostly of metals' grain boundaries, a new search in a cell of about twice the area changed the easiest direction's value by 0.15 eV on average (8% of the mean value), and by over 0.1 eV in 7 of 12, and the other direction's by 0.13 eV on average (6% of the mean value), and by over 0.1 eV in 3 of 11. One ordered boundary or interface at 0 K isn't a real one, which is more disordered and has many routes.", "lab_check": "This sort missed its lab check, of activation energies in metals. Differences between guests in one metal were off by 0.41 eV, or 148% of their measured size. Differences between metals' self-diffusion were off by 0.50 eV, or 54% of their measured size. Most guests' measurements are of the triple product, which includes segregation, and were compared with the route's top over the guest in the perfect crystal. The median of three of our higher-energy boundaries stood for a polycrystal. Each was taken in its easiest direction, though a real polycrystal needs the harder ones too.", "clean_boundary": {"method": "r²SCAN", "crystal": "fcc", "sigma": 5, "disorientation_deg": 36.87, "energy_J_m2": 0.972, "excess_volume_A": 0.33, "work_of_separation_J_m2": 2.82, "roomiest_hole_radius_A": 2.03, "roomiest_hole_radius_in_the_bulk_A": 1.79, "repeat_in_coincidence_cells": 1, "found_by": "A search of 1,189 trials on interatomic potentials, ranked by the learned PET-MAD, varied the grains' slide, the boundary's number of atoms and its repeat, at the crystal's composition. r²SCAN relaxed the lowest candidates, and this is the lowest of those that ended soundly, or the simplest that ties with it."}, "doubts": ["Some of these results are doubtful; see the notes after them."], "in_the_perfect_crystal": [{"defect": "Ag on a site", "searched": {"PET-MAD": {"starts": 5, "forms": 1}, "r²SCAN": {"forms": 1}}, "forms": [{"form": "A", "Ag": {"neighbours_A": {"Cu": [2.59, 2.59, 2.59, 2.59, 2.59, 2.59, 2.59, 2.59, 2.59, 2.59, 2.59, 2.59]}, "next_atom_beyond_those_A": 3.57, "Voronoi_volume_A3": 12.3, "from_the_nearest_Cu_site_A": 0.0, "Bader_charge_e": -0.17}, "over_the_lowest_form_eV": {"r²SCAN": 0.0}}], "lowest_form_over_the_lowest_state_of_Ag_here_eV": {"r²SCAN": 0.0, "PBEsol": 0.0, "RPBE": 0.0}}, {"defect": "Ag in place of Cu, with one Cu vacancy", "searched": {"PET-MAD": {"starts": 20, "forms": 6, "paths": 13}, "r²SCAN": {"forms": 2, "paths": 2, "further_tops_looked_at": 1}}, "forms": [{"form": "A", "Ag": {"neighbours_A": {"Cu": [2.55, 2.55, 2.55, 2.55, 2.59, 2.59, 2.63, 2.64, 2.64, 2.64, 2.69]}, "next_atom_beyond_those_A": 3.43, "Voronoi_volume_A3": 13.5, "from_the_nearest_Cu_site_A": 0.14, "Bader_charge_e": -0.15}, "emptiest_Cu_site_before_it_was_emptied": {"neighbours_A": {"Cu": [2.53, 2.53, 2.53, 2.53, 2.53, 2.53, 2.53, 2.53, 2.53, 2.53, 2.53, 2.53]}, "next_atom_beyond_those_A": 3.58, "Voronoi_volume_A3": 11.4}, "nearest_atom_to_that_site_now_A": 2.38, "Ag_to_that_A": 2.38, "over_the_lowest_form_eV": {"r²SCAN": 0.0}}, {"form": "B", "Ag": {"neighbours_A": {"Cu": [2.58, 2.59, 2.59, 2.59, 2.59, 2.59, 2.6, 2.6, 2.6, 2.6, 2.6, 2.6]}, "next_atom_beyond_those_A": 3.56, "Voronoi_volume_A3": 12.3, "from_the_nearest_Cu_site_A": 0.02, "Bader_charge_e": -0.17}, "emptiest_Cu_site_before_it_was_emptied": {"neighbours_A": {"Cu": [2.53, 2.53, 2.53, 2.53, 2.53, 2.53, 2.53, 2.53, 2.53, 2.53, 2.53, 2.53]}, "next_atom_beyond_those_A": 3.58, "Voronoi_volume_A3": 11.4}, "nearest_atom_to_that_site_now_A": 2.45, "Ag_to_that_A": 4.36, "over_the_lowest_form_eV": {"r²SCAN": 0.15}}], "lowest_form_over_the_lowest_state_of_Ag_here_eV": {"r²SCAN": 1.0, "PBEsol": 1.11, "RPBE": 0.87}, "main_hops": [{"hop": 1, "between_forms": ["A", "A"], "atoms_that_move_A": [["Ag", 2.24]], "Ag_at_the_top": {"neighbours_A": {"Cu": [2.44, 2.44, 2.44, 2.44, 2.77, 2.77, 2.77, 2.77]}, "next_atom_beyond_those_A": 3.3, "Voronoi_volume_A3": 15.3, "Bader_charge_e": -0.05}, "top_over_its_two_ends_eV": {"r²SCAN": [0.63, 0.63]}, "top_over_the_lowest_form_eV": {"r²SCAN": 0.63}}, {"hop": 2, "between_forms": ["A", "B"], "atoms_that_move_A": [["Cu", 2.43]], "Cu_at_the_top": {"neighbours_A": {"Cu": [2.34, 2.34, 2.34, 2.34]}, "next_atom_beyond_those_A": 2.72, "Voronoi_volume_A3": 14.4, "Bader_charge_e": 0.08}, "top_over_its_two_ends_eV": {"r²SCAN": [0.8, 0.65]}, "top_over_the_lowest_form_eV": {"r²SCAN": 0.8}}], "lowest_route_in_any_direction": {"hops_in_a_repeat": 7, "repeat_A": 2.53, "highest_hop": 2, "migration_barrier_eV": {"r²SCAN": 0.8, "PBEsol": 0.81, "RPBE": 0.69}}}, {"defect": "Ag as an interstitial, or on a site beside an interstitial Cu atom", "not_calculated": "The learned potential put this defect's forms, and any routes that it found, over 1 eV above another's."}], "at_the_boundary": [{"defect": "Ag on a site", "searched": {"PET-MAD": {"starts": 25, "forms": 9}, "r²SCAN": {"forms": 1}}, "forms": [{"form": "A", "Ag": {"height_A": 0.0, "neighbours_A": {"Cu": [2.66, 2.66, 2.69, 2.69, 2.69, 2.69, 2.85, 2.85, 2.85, 2.86, 2.88, 2.88, 2.89, 2.89]}, "next_atom_beyond_those_A": 3.56, "Voronoi_volume_A3": 14.8, "from_the_nearest_Cu_site_A": 0.05, "Bader_charge_e": -0.03}, "over_the_lowest_form_eV": {"r²SCAN": 0.0}}], "lowest_form_over_the_lowest_state_of_Ag_here_eV": {"r²SCAN": 0.0, "PBEsol": 0.0, "RPBE": 0.0}}, {"defect": "Ag in place of Cu, with one Cu vacancy", "searched": {"PET-MAD": {"starts": 202, "forms": 176, "paths": 387}, "r²SCAN": {"forms": 23, "paths": 25, "further_tops_looked_at": 21}}, "forms": [{"form": "A", "Ag": {"height_A": 0.03, "neighbours_A": {"Cu": [2.63, 2.63, 2.67, 2.82, 2.83, 2.84, 2.85, 2.95, 2.98, 3.16, 3.16, 3.2, 3.2]}, "next_atom_beyond_those_A": 3.4, "Voronoi_volume_A3": 16.8, "from_the_nearest_Cu_site_A": 1.12, "Bader_charge_e": -0.01}, "emptiest_Cu_site_before_it_was_emptied": {"height_A": 1.15, "neighbours_A": {"Cu": [2.29, 2.42, 2.44, 2.44, 2.44, 2.51, 2.52, 2.52, 2.65, 2.65]}, "next_atom_beyond_those_A": 3.43, "Voronoi_volume_A3": 11.9}, "nearest_atom_to_that_site_now_A": 1.17, "Ag_to_that_A": 1.17, "over_the_lowest_form_eV": {"r²SCAN": 0.0}}, {"form": "B", "Ag": {"height_A": 1.26, "neighbours_A": {"Cu": [2.49, 2.56, 2.56, 2.58, 2.59, 2.67, 2.82, 2.86, 2.86, 2.9, 2.93, 3.07]}, "next_atom_beyond_those_A": 3.23, "Voronoi_volume_A3": 14.7, "from_the_nearest_Cu_site_A": 0.48, "Bader_charge_e": -0.08}, "emptiest_Cu_site_before_it_was_emptied": {"height_A": 1.15, "neighbours_A": {"Cu": [2.29, 2.42, 2.44, 2.44, 2.44, 2.51, 2.52, 2.52, 2.65, 2.65]}, "next_atom_beyond_those_A": 3.43, "Voronoi_volume_A3": 11.9}, "nearest_atom_to_that_site_now_A": 1.9, "Ag_to_that_A": 2.12, "over_the_lowest_form_eV": {"r²SCAN": 0.5}}, {"form": "C", "Ag": {"height_A": 2.01, "neighbours_A": {"Cu": [2.48, 2.5, 2.57, 2.59, 2.6, 2.63, 2.68, 2.7, 2.76, 2.8, 2.9]}, "next_atom_beyond_those_A": 3.4, "Voronoi_volume_A3": 14.1, "from_the_nearest_Cu_site_A": 0.17, "Bader_charge_e": -0.14}, "emptiest_Cu_site_before_it_was_emptied": {"height_A": 2.71, "neighbours_A": {"Cu": [2.44, 2.44, 2.5, 2.51, 2.51, 2.52, 2.52, 2.54, 2.56, 2.56, 2.56, 2.89]}, "next_atom_beyond_those_A": 3.55, "Voronoi_volume_A3": 11.6}, "nearest_atom_to_that_site_now_A": 2.03, "Ag_to_that_A": 2.39, "over_the_lowest_form_eV": {"r²SCAN": 0.91}}, {"form": "D", "Ag": {"height_A": 1.07, "neighbours_A": {"Cu": [2.38, 2.52, 2.53, 2.55, 2.58, 2.65, 2.65, 2.67, 2.71, 2.78]}, "next_atom_beyond_those_A": 3.45, "Voronoi_volume_A3": 13.6, "from_the_nearest_Cu_site_A": 0.12, "Bader_charge_e": -0.17}, "emptiest_Cu_site_before_it_was_emptied": {"height_A": 0.0, "neighbours_A": {"Cu": [2.41, 2.41, 2.43, 2.43, 2.43, 2.43, 2.51, 2.51, 2.56, 2.56]}, "next_atom_beyond_those_A": 3.46, "Voronoi_volume_A3": 11.4}, "nearest_atom_to_that_site_now_A": 2.25, "Ag_to_that_A": 4.38, "over_the_lowest_form_eV": {"r²SCAN": 0.93}}, {"form": "E", "Ag": {"height_A": 1.41, "neighbours_A": {"Cu": [2.5, 2.5, 2.61, 2.61, 2.62, 2.63, 2.63, 2.66, 2.66, 2.68, 2.87, 3.01]}, "next_atom_beyond_those_A": 3.45, "Voronoi_volume_A3": 13.4, "from_the_nearest_Cu_site_A": 0.16, "Bader_charge_e": -0.11}, "emptiest_Cu_site_before_it_was_emptied": {"height_A": 2.71, "neighbours_A": {"Cu": [2.44, 2.44, 2.5, 2.51, 2.51, 2.52, 2.52, 2.54, 2.56, 2.56, 2.56, 2.89]}, "next_atom_beyond_those_A": 3.55, "Voronoi_volume_A3": 11.6}, "nearest_atom_to_that_site_now_A": 2.09, "Ag_to_that_A": 4.69, "over_the_lowest_form_eV": {"r²SCAN": 0.98}}, {"form": "F", "Ag": {"height_A": 1.52, "neighbours_A": {"Cu": [2.52, 2.52, 2.54, 2.54, 2.61, 2.62, 2.64, 2.64, 2.64, 2.96, 3.06]}, "next_atom_beyond_those_A": 3.55, "Voronoi_volume_A3": 14.3, "from_the_nearest_Cu_site_A": 0.13, "Bader_charge_e": -0.11}, "emptiest_Cu_site_before_it_was_emptied": {"height_A": 2.71, "neighbours_A": {"Cu": [2.44, 2.44, 2.5, 2.51, 2.51, 2.52, 2.52, 2.54, 2.56, 2.56, 2.56, 2.89]}, "next_atom_beyond_those_A": 3.55, "Voronoi_volume_A3": 11.6}, "nearest_atom_to_that_site_now_A": 2.44, "Ag_to_that_A": 2.48, "over_the_lowest_form_eV": {"r²SCAN": 1.0}}, {"form": "G", "Ag": {"height_A": 2.53, "neighbours_A": {"Cu": [2.48, 2.53, 2.56, 2.57, 2.59, 2.66, 2.66, 2.7, 2.76, 2.8, 2.83]}, "next_atom_beyond_those_A": 3.21, "Voronoi_volume_A3": 14.1, "from_the_nearest_Cu_site_A": 0.29, "Bader_charge_e": -0.13}, "emptiest_Cu_site_before_it_was_emptied": {"height_A": 2.1, "neighbours_A": {"Cu": [2.41, 2.42, 2.51, 2.51, 2.53, 2.53, 2.55, 2.55, 2.55, 2.55, 2.83, 2.83]}, "next_atom_beyond_those_A": 3.56, "Voronoi_volume_A3": 11.8}, "nearest_atom_to_that_site_now_A": 2.15, "Ag_to_that_A": 2.26, "over_the_lowest_form_eV": {"r²SCAN": 1.02}}], "lowest_form_over_the_lowest_state_of_Ag_here_eV": {"r²SCAN": 0.56, "PBEsol": 0.61, "RPBE": 0.47}, "main_hops": [{"hop": 1, "between_forms": ["B", "D"], "atoms_that_move_A": [["Cu", 2.3], ["Ag", 2.18]], "Ag_at_the_top": {"height_A": 1.11, "neighbours_A": {"Cu": [2.41, 2.46, 2.52, 2.58, 2.66, 2.67, 2.71, 2.75, 2.76, 3.01]}, "next_atom_beyond_those_A": 3.19, "Voronoi_volume_A3": 14.2, "Bader_charge_e": -0.14}, "top_over_its_two_ends_eV": {"r²SCAN": [0.62, 0.18]}, "top_over_the_lowest_form_eV": {"r²SCAN": 1.12}}, {"hop": 2, "between_forms": ["A", "D"], "atoms_that_move_A": [["Cu", 2.35], ["Cu", 2.22], ["Ag", 1.05]], "Ag_at_the_top": {"height_A": 0.92, "neighbours_A": {"Cu": [2.4, 2.53, 2.53, 2.61, 2.67, 2.71, 2.71, 2.74, 2.77, 2.81]}, "next_atom_beyond_those_A": 3.27, "Voronoi_volume_A3": 14.4, "Bader_charge_e": -0.11}, "top_over_its_two_ends_eV": {"r²SCAN": [1.14, 0.21]}, "top_over_the_lowest_form_eV": {"r²SCAN": 1.14}}, {"hop": 3, "between_forms": ["C", "G"], "atoms_that_move_A": [["Ag", 2.14]], "Ag_at_the_top": {"height_A": 2.26, "neighbours_A": {"Cu": [2.44, 2.5, 2.58, 2.58, 2.68, 2.68, 2.8, 2.88, 2.93, 3.08]}, "next_atom_beyond_those_A": 3.14, "Voronoi_volume_A3": 15.3, "Bader_charge_e": -0.08}, "top": "A saddle that converged only to 0.24 eV/Å.", "top_over_its_two_ends_eV": {"r²SCAN": [0.25, 0.14]}, "top_over_the_lowest_form_eV": {"r²SCAN": 1.16}}, {"hop": 4, "between_forms": ["B", "E"], "atoms_that_move_A": [["Cu", 1.94], ["Cu", 1.8]], "Cu_at_the_top": {"height_A": 1.77, "neighbours_A": {"Cu": [2.32, 2.4, 2.42, 2.45, 2.51, 2.67, 2.79, 2.8]}, "next_atom_beyond_those_A": 3.11, "Voronoi_volume_A3": 14.2, "Bader_charge_e": 0.03}, "top_over_its_two_ends_eV": {"r²SCAN": [0.66, 0.18]}, "top_over_the_lowest_form_eV": {"r²SCAN": 1.16}}, {"hop": 5, "between_forms": ["one that isn't listed", "one that isn't listed"], "atoms_that_move_A": [["Cu", 1.81], ["Cu", 1.49], ["Ag", 1.34], ["Cu", 1.22]], "Ag_at_the_top": {"height_A": 1.29, "neighbours_A": {"Cu": [2.54, 2.54, 2.57, 2.64, 2.65, 2.67, 2.7, 2.88, 2.91, 2.93]}, "next_atom_beyond_those_A": 3.27, "Voronoi_volume_A3": 15.4, "Bader_charge_e": -0.08}, "top_over_the_lowest_form_eV": {"r²SCAN": 1.17}}, {"hop": 6, "between_forms": ["one that isn't listed", "one that isn't listed"], "atoms_that_move_A": [["Cu", 2.51], ["Cu", 2.41]], "Cu_at_the_top": {"height_A": 1.09, "neighbours_A": {"Cu": [2.33, 2.33, 2.4, 2.44, 2.59, 2.61, 2.69, 2.74]}, "next_atom_beyond_those_A": 3.06, "Voronoi_volume_A3": 14.0, "Bader_charge_e": 0.02}, "top_over_the_lowest_form_eV": {"r²SCAN": 1.18}}, {"hop": 7, "between_forms": ["B", "F"], "atoms_that_move_A": [["Cu", 2.48]], "Cu_at_the_top": {"height_A": 1.79, "neighbours_A": {"Cu": [2.28, 2.43, 2.49, 2.52, 2.65, 2.66, 2.73], "Ag": [2.51]}, "next_atom_beyond_those_A": 3.19, "Voronoi_volume_A3": 14.1, "Bader_charge_e": 0.04}, "top_over_its_two_ends_eV": {"r²SCAN": [0.7, 0.2]}, "top_over_the_lowest_form_eV": {"r²SCAN": 1.2}}], "lowest_route_along_[001]": {"hops_in_a_repeat": 6, "repeat_A": {"[001]": 3.58, "[1-30]": 0.0}, "highest_hop": 4, "migration_barrier_eV": {"r²SCAN": 1.16, "PBEsol": 1.16, "RPBE": 0.99}}, "lowest_route_along_[1-30]": {"hops_in_a_repeat": 16, "repeat_A": {"[001]": 3.58, "[1-30]": 5.65}, "highest_hop": 7, "migration_barrier_eV": {"r²SCAN": 1.2, "PBEsol": 1.19, "RPBE": 1.02}}}, {"defect": "Ag as an interstitial, or on a site beside an interstitial Cu atom", "searched": {"PET-MAD": {"starts": 131, "forms": 62, "paths": 558}, "r²SCAN": {"forms": 10, "paths": 8, "further_tops_looked_at": 12}}, "forms": [{"form": "A", "Ag": {"height_A": 0.0, "neighbours_A": {"Cu": [2.68, 2.68, 2.69, 2.69, 2.69, 2.7, 2.87, 2.87, 2.89, 2.9, 2.91, 2.91, 2.91, 2.91]}, "next_atom_beyond_those_A": 3.5, "Voronoi_volume_A3": 15.1, "from_the_nearest_Cu_site_A": 0.07, "Bader_charge_e": -0.01}, "Cu_atom_farthest_off_a_site": {"height_A": 0.02, "neighbours_A": {"Cu": [2.3, 2.3, 2.31, 2.35, 2.35, 2.36, 2.36, 2.52, 2.52, 2.74, 2.8]}, "next_atom_beyond_those_A": 3.79, "Voronoi_volume_A3": 10.3, "from_the_nearest_Cu_site_A": 1.93}, "Ag_to_that_A": 3.79, "host_atoms_well_off_their_sites": 1, "over_the_lowest_form_eV": {"r²SCAN": 0.0}}, {"form": "B", "Ag": {"height_A": 1.08, "neighbours_A": {"Cu": [2.44, 2.45, 2.48, 2.5, 2.54, 2.6, 2.66, 2.68, 2.7, 3.01, 3.05, 3.06]}, "next_atom_beyond_those_A": 3.47, "Voronoi_volume_A3": 13.4, "from_the_nearest_Cu_site_A": 0.41, "Bader_charge_e": -0.15}, "Cu_atom_farthest_off_a_site": {"height_A": 0.01, "neighbours_A": {"Cu": [2.3, 2.31, 2.32, 2.34, 2.34, 2.35, 2.49, 2.54, 2.81, 2.84], "Ag": [2.48]}, "next_atom_beyond_those_A": 3.75, "Voronoi_volume_A3": 10.5, "from_the_nearest_Cu_site_A": 1.97}, "Ag_to_that_A": 2.48, "host_atoms_well_off_their_sites": 1, "over_the_lowest_form_eV": {"r²SCAN": 0.82}}, {"form": "C", "Ag": {"height_A": 1.15, "neighbours_A": {"Cu": [2.49, 2.56, 2.56, 2.59, 2.67, 2.71, 2.76, 2.84, 2.85, 2.92, 2.93, 3.14, 3.16]}, "next_atom_beyond_those_A": 3.21, "Voronoi_volume_A3": 14.4, "from_the_nearest_Cu_site_A": 0.7, "Bader_charge_e": -0.07}, "Cu_atom_farthest_off_a_site": {"height_A": 0.54, "neighbours_A": {"Cu": [2.31, 2.4, 2.43, 2.45, 2.47, 2.52, 2.52, 2.53, 2.59, 2.63]}, "next_atom_beyond_those_A": 3.07, "Voronoi_volume_A3": 11.8, "from_the_nearest_Cu_site_A": 1.59}, "Ag_to_that_A": 3.51, "host_atoms_well_off_their_sites": 5, "over_the_lowest_form_eV": {"r²SCAN": 1.14}}], "lowest_form_over_the_lowest_state_of_Ag_here_eV": {"r²SCAN": 0.25, "PBEsol": 0.26, "RPBE": 0.23}, "main_hops": [{"hop": 1, "between_forms": ["B", "B"], "atoms_that_move_A": [["Ag", 2.85], ["Cu", 2.33], ["Cu", 2.33]], "Ag_at_the_top": {"height_A": 0.51, "neighbours_A": {"Cu": [2.42, 2.44, 2.45, 2.54, 2.58, 2.58, 2.58, 2.66, 2.71, 2.76]}, "next_atom_beyond_those_A": 3.07, "Voronoi_volume_A3": 12.9, "Bader_charge_e": -0.17}, "top_over_its_two_ends_eV": {"r²SCAN": [0.48, 0.48]}, "top_over_the_lowest_form_eV": {"r²SCAN": 1.3}}, {"hop": 2, "between_forms": ["one that isn't listed", "one that isn't listed"], "atoms_that_move_A": [["Cu", 1.79], ["Cu", 1.45], ["Cu", 0.97], ["Cu", 0.95]], "Cu_at_the_top": {"height_A": 1.84, "neighbours_A": {"Cu": [2.33, 2.37, 2.39, 2.47, 2.49, 2.51, 2.57, 2.67, 2.78]}, "next_atom_beyond_those_A": 3.05, "Voronoi_volume_A3": 12.7, "Bader_charge_e": -0.0}, "top_over_the_lowest_form_eV": {"r²SCAN": 1.31}}, {"hop": 3, "between_forms": ["one that isn't listed", "one that isn't listed"], "atoms_that_move_A": [["Cu", 1.4], ["Cu", 1.3], ["Ag", 1.27], ["Cu", 0.93]], "Ag_at_the_top": {"height_A": 1.9, "neighbours_A": {"Cu": [2.47, 2.47, 2.48, 2.5, 2.57, 2.65, 2.67, 2.68, 2.76, 2.91, 3.06]}, "next_atom_beyond_those_A": 3.27, "Voronoi_volume_A3": 13.4, "Bader_charge_e": -0.15}, "top_over_the_lowest_form_eV": {"r²SCAN": 1.34}}, {"hop": 4, "between_forms": ["one that isn't listed", "one that isn't listed"], "atoms_that_move_A": [["Cu", 1.47], ["Ag", 1.3], ["Cu", 1.25], ["Cu", 0.96]], "Ag_at_the_top": {"height_A": 1.66, "neighbours_A": {"Cu": [2.45, 2.48, 2.53, 2.55, 2.55, 2.55, 2.56, 2.71, 2.84, 2.86]}, "next_atom_beyond_those_A": 3.22, "Voronoi_volume_A3": 13.6, "Bader_charge_e": -0.14}, "top_over_the_lowest_form_eV": {"r²SCAN": 1.35}}, {"hop": 5, "between_forms": ["C", "B"], "atoms_that_move_A": [["Cu", 2.23], ["Cu", 2.13], ["Ag", 1.91], ["Cu", 1.54], ["Cu", 1.4]], "Ag_at_the_top": {"height_A": 0.98, "neighbours_A": {"Cu": [2.51, 2.54, 2.61, 2.61, 2.63, 2.76, 2.77, 2.77, 2.83, 2.93, 2.93, 3.05]}, "next_atom_beyond_those_A": 3.25, "Voronoi_volume_A3": 14.5, "Bader_charge_e": -0.07}, "top_over_its_two_ends_eV": {"r²SCAN": [0.23, 0.55]}, "top_over_the_lowest_form_eV": {"r²SCAN": 1.37}}], "lowest_route_along_[001]": {"highest_hop": 1, "migration_barrier_eV": {"r²SCAN": 1.3, "PBEsol": 1.3, "RPBE": 1.11}}, "lowest_route_along_[1-30]": {"highest_hop": 5, "migration_barrier_eV": {"r²SCAN": 1.37, "PBEsol": 1.38, "RPBE": 1.17}}}], "result": {"in the perfect crystal": {"carried_in_r²SCAN_by": "Ag in place of Cu, with one Cu vacancy", "activation_energy_eV": {"r²SCAN": 1.8, "PBEsol": 1.92, "RPBE": 1.56}}, "along [001]": {"carried_in_r²SCAN_by": "Ag as an interstitial, or on a site beside an interstitial Cu atom", "activation_energy_eV": {"r²SCAN": 1.56, "PBEsol": 1.55, "RPBE": 1.34}}, "along [1-30]": {"carried_in_r²SCAN_by": "Ag as an interstitial, or on a site beside an interstitial Cu atom", "activation_energy_eV": {"r²SCAN": 1.62, "PBEsol": 1.64, "RPBE": 1.4}}, "segregation_energy_eV_negative_if_bound": {"r²SCAN": -0.79, "PBEsol": -0.77, "RPBE": -0.66}, "easiest_top_over_the_lowest_state_in_the_perfect_crystal_eV": {"r²SCAN": 0.77, "PBEsol": 0.79, "RPBE": 0.68}, "easiest_direction_less_the_perfect_crystal_eV": {"r²SCAN": -0.24, "PBEsol": -0.37, "RPBE": -0.22}, "agreement": "The methods agree on the sign. In r²SCAN, PBEsol and RPBE the activation energy is lower along the boundary. They span 0.15 eV, or 41% of the largest.", "with_the_segregation_energy_counted": {"about": "That difference plus the segregation energy is the change in the activation energy of the flux of Ag, while it's dilute and in equilibrium with the perfect crystal. A strongly bound one soon fills its sites, and then gains less.", "easiest_direction_less_the_perfect_crystal_eV": {"r²SCAN": -1.03, "PBEsol": -1.13, "RPBE": -0.88}, "agreement": "The methods agree on the sign. In r²SCAN, PBEsol and RPBE that flux has a lower activation energy along the boundary. They span 0.25 eV, or 22% of the largest."}, "log10_rates": {"about": "The common logarithm of (kT/h) exp(−E/kT), per second, with that activation energy as E. The prefactor is assumed, and entropies and correlation are left out, so it may be off by a few powers of ten.", "at_100_C": {"easiest direction": {"r²SCAN": -8.2, "PBEsol": -8.0, "RPBE": -5.2, "spread": 3.0}, "perfect crystal": {"r²SCAN": -11.4, "PBEsol": -13.0, "RPBE": -8.2, "spread": 4.8}}, "at_400_C": {"easiest direction": {"r²SCAN": 1.5, "PBEsol": 1.5, "RPBE": 3.1, "spread": 1.6}, "perfect crystal": {"r²SCAN": -0.3, "PBEsol": -1.2, "RPBE": 1.5, "spread": 2.7}}}}, "structures": {"of": "Ag as an interstitial, or on a site beside an interstitial Cu atom, at the boundary, relaxed in r²SCAN", "cell_A": [[7.1513, 5.6536, 0.0], [-7.1513, 5.6536, 0.0], [0.0, 0.0, 23.2678]], "boundary_at_z_A": 11.63, "symbols": "Cu Cu Cu Cu Cu Cu Cu Cu Cu Cu Cu Cu Cu Cu Cu Cu Cu Cu Cu Cu Cu Cu Cu Cu Cu Cu Cu Cu Cu Cu Cu Cu Cu Cu Cu Cu Cu Cu Cu Cu Cu Cu Cu Cu Cu Cu Cu Cu Cu Cu Cu Cu Cu Cu Cu Cu Cu Cu Cu Cu Cu Cu Cu Cu Cu Cu Cu Cu Cu Cu Cu Cu Cu Cu Cu Cu Cu Cu Cu Cu Cu Cu Cu Cu Cu Cu Cu Cu Cu Cu Cu Cu Cu Cu Cu Cu Cu Cu Cu Cu Cu Cu Cu Cu Cu Cu Cu Cu Cu Cu Cu Cu Cu Cu Cu Cu Cu Cu Cu Cu Cu Cu Cu Cu Cu Cu Cu Cu Cu Cu Cu Cu Cu Cu Cu Cu Cu Cu Cu Cu Cu Cu Cu Cu Cu Cu Cu Cu Cu Cu Cu Cu Cu Cu Cu Cu Cu Cu Cu Cu Ag", "lowest_form_A": [[-0.89, 10.37, 0.0], [-2.68, 6.55, 0.0], [-2.68, 8.78, 1.15], [-0.89, 7.06, 1.56], [-0.89, 7.06, 21.7], [-2.68, 8.78, 22.12], [2.68, 4.71, 0.0], [0.89, 0.9, 0.0], [0.89, 3.13, 1.15], [2.68, 1.4, 1.56], [2.68, 1.4, 21.7], [0.89, 3.13, 22.12], [2.68, 10.37, 0.0], [0.89, 6.55, 0.0], [0.89, 8.78, 1.15], [2.68, 7.06, 1.56], [2.68, 7.06, 21.7], [0.89, 8.78, 22.12], [6.26, 10.37, 0.0], [4.47, 6.55, 0.0], [4.47, 8.78, 1.15], [6.26, 7.06, 1.56], [6.26, 7.06, 21.7], [4.47, 8.78, 22.12], [-2.68, 11.01, 2.09], [-0.89, 9.35, 2.7], [-2.68, 7.6, 3.28], [-0.89, 5.93, 3.81], [-2.68, 9.89, 4.37], [-0.88, 8.18, 4.96], [-2.67, 6.49, 5.52], [-0.89, 10.45, 6.06], [-2.68, 8.75, 6.61], [-0.86, 7.04, 7.23], [-2.69, 11.0, 7.75], [-0.9, 9.33, 8.3], [-2.7, 7.58, 8.81], [-0.89, 5.9, 9.51], [-2.67, 9.91, 10.0], [-1.08, 8.1, 10.45], [-2.75, 6.49, 11.62], [-0.88, 10.31, 11.63], [-1.1, 8.11, 12.81], [-2.67, 9.93, 13.27], [-0.88, 5.91, 13.75], [-2.7, 7.59, 14.47], [-0.9, 9.34, 14.96], [-2.69, 11.01, 15.52], [-0.86, 7.06, 16.03], [-2.68, 8.76, 16.66], [-0.9, 10.46, 17.21], [-2.67, 6.49, 17.75], [-0.88, 8.19, 18.31], [-2.68, 9.9, 18.9], [-0.89, 5.93, 19.45], [-2.68, 7.61, 19.99], [-0.89, 9.35, 20.57], [-2.68, 11.01, 21.18], [0.89, 5.36, 2.09], [2.68, 3.7, 2.69], [0.89, 1.95, 3.27], [2.69, 0.27, 3.81], [0.9, 4.23, 4.37], [2.68, 2.54, 4.94], [0.9, 0.84, 5.48], [2.67, 4.8, 6.07], [0.9, 3.09, 6.63], [2.67, 1.39, 7.18], [0.9, 5.36, 7.81], [2.67, 3.67, 8.31], [0.9, 1.93, 8.92], [2.72, 0.29, 9.49], [0.9, 4.16, 10.09], [2.79, 2.52, 10.46], [0.9, -1.28, 13.4], [2.77, 4.69, 11.63], [2.8, 2.52, 12.8], [0.9, 4.18, 13.16], [2.73, 0.3, 13.78], [0.9, 1.94, 14.34], [2.67, 3.68, 14.95], [0.9, 5.37, 15.45], [2.67, 1.4, 16.08], [0.9, 3.1, 16.63], [2.67, 4.8, 17.2], [0.9, 0.84, 17.78], [2.68, 2.54, 18.33], [0.9, 4.24, 18.9], [2.69, 0.28, 19.46], [0.9, 1.96, 20.0], [2.68, 3.7, 20.58], [0.89, 5.36, 21.18], [0.89, 11.01, 2.09], [2.68, 9.35, 2.7], [0.89, 7.6, 3.28], [2.68, 5.93, 3.81], [0.9, 9.88, 4.38], [2.68, 8.18, 4.96], [0.9, 6.48, 5.52], [2.69, 10.45, 6.06], [0.9, 8.74, 6.66], [2.65, 7.05, 7.23], [0.9, 11.04, 7.71], [2.7, 9.33, 8.3], [0.9, 7.61, 9.01], [2.68, 5.9, 9.51], [0.9, 10.0, 9.88], [2.88, 8.1, 10.45], [0.9, 6.23, 11.58], [2.68, 10.31, 11.63], [2.9, 8.11, 12.82], [0.9, 8.53, 11.65], [2.68, 5.91, 13.75], [0.9, 7.62, 14.24], [2.7, 9.34, 14.97], [0.9, 11.05, 15.56], [2.65, 7.06, 16.03], [0.9, 8.76, 16.61], [2.69, 10.46, 17.21], [0.9, 6.49, 17.74], [2.68, 8.19, 18.31], [0.9, 9.89, 18.89], [2.68, 5.93, 19.45], [0.9, 7.61, 19.99], [2.68, 9.35, 20.57], [0.9, 11.01, 21.17], [4.47, 11.01, 2.09], [6.26, 9.35, 2.69], [4.47, 7.6, 3.28], [6.25, 5.93, 3.81], [4.47, 9.89, 4.37], [6.26, 8.19, 4.94], [4.46, 6.49, 5.52], [6.27, 10.45, 6.07], [4.47, 8.75, 6.61], [6.28, 7.05, 7.18], [4.48, 11.0, 7.75], [6.27, 9.32, 8.31], [4.49, 7.58, 8.8], [6.22, 5.94, 9.49], [4.46, 9.91, 9.99], [6.16, 8.17, 10.46], [4.55, 6.49, 11.62], [6.18, 10.34, 11.63], [6.15, 8.17, 12.8], [4.47, 9.93, 13.27], [6.22, 5.95, 13.78], [4.5, 7.59, 14.47], [6.28, 9.33, 14.95], [4.49, 11.01, 15.52], [6.28, 7.06, 16.08], [4.48, 8.76, 16.66], [6.27, 10.46, 17.2], [4.46, 6.49, 17.75], [6.26, 8.2, 18.33], [4.47, 9.9, 18.9], [6.25, 5.93, 19.46], [4.47, 7.61, 19.99], [6.26, 9.35, 20.58], [4.47, 11.01, 21.18], [0.9, 1.01, 11.63]], "top_of_the_easiest_route_A": [[-0.89, 10.37, 0.0], [-2.68, 6.55, 0.0], [-2.68, 8.78, 1.15], [-0.89, 7.06, 1.56], [-0.89, 7.06, 21.7], [-2.68, 8.78, 22.12], [2.68, 4.71, 0.0], [0.89, 0.9, 0.0], [0.89, 3.13, 1.15], [2.68, 1.4, 1.56], [2.68, 1.4, 21.7], [0.89, 3.13, 22.12], [2.68, 10.37, 0.0], [0.89, 6.55, 0.0], [0.89, 8.78, 1.15], [2.68, 7.06, 1.56], [2.68, 7.06, 21.7], [0.89, 8.78, 22.12], [6.26, 10.37, 0.0], [4.47, 6.55, 0.0], [4.47, 8.78, 1.15], [6.26, 7.06, 1.56], [6.26, 7.06, 21.7], [4.47, 8.78, 22.12], [-2.68, 11.02, 2.09], [-0.89, 9.37, 2.69], [-2.68, 7.63, 3.28], [-0.9, 5.96, 3.81], [-2.67, 9.94, 4.36], [-0.89, 8.24, 4.94], [-2.69, 6.55, 5.52], [-0.87, 10.51, 6.07], [-2.67, 8.85, 6.6], [-0.87, 7.13, 7.19], [-2.64, 11.09, 7.74], [-0.84, 9.43, 8.34], [-2.66, 7.72, 8.72], [-1.02, 6.08, 9.51], [-2.58, 10.17, 10.0], [-1.02, 8.23, 10.49], [-3.64, 8.2, 10.76], [-0.91, 10.34, 11.7], [-0.92, 8.06, 12.81], [-2.73, 9.77, 13.23], [-0.87, 5.82, 13.8], [-2.65, 7.49, 14.44], [-0.91, 9.22, 14.99], [-2.7, 10.91, 15.53], [-0.88, 6.96, 16.09], [-2.68, 8.67, 16.67], [-0.89, 10.38, 17.22], [-2.67, 6.42, 17.77], [-0.89, 8.13, 18.34], [-2.68, 9.84, 18.91], [-0.89, 5.89, 19.47], [-2.68, 7.57, 20.0], [-0.89, 9.33, 20.58], [-2.68, 11.0, 21.19], [0.89, 5.37, 2.09], [2.68, 3.72, 2.68], [0.89, 1.98, 3.28], [2.68, 0.31, 3.82], [0.89, 4.28, 4.36], [2.68, 2.59, 4.94], [0.9, 0.89, 5.52], [2.7, 4.86, 6.07], [0.89, 3.21, 6.6], [2.67, 1.49, 7.19], [0.89, 5.47, 7.68], [2.7, 3.77, 8.42], [0.87, 2.11, 8.73], [2.59, 0.51, 9.63], [0.88, 4.76, 9.9], [4.55, 0.72, 11.95], [0.9, 0.5, 12.23], [2.64, 4.72, 11.6], [2.71, 2.35, 12.94], [0.91, 4.16, 13.31], [2.74, 0.12, 13.87], [0.9, 1.84, 14.46], [2.69, 3.59, 15.02], [0.9, 5.27, 15.54], [2.7, 1.31, 16.1], [0.9, 3.02, 16.68], [2.68, 4.73, 17.24], [0.9, 0.77, 17.76], [2.68, 2.48, 18.34], [0.9, 4.19, 18.92], [2.68, 0.23, 19.46], [0.9, 1.92, 20.0], [2.68, 3.68, 20.58], [0.9, 5.34, 21.19], [0.89, 11.02, 2.09], [2.68, 9.37, 2.68], [0.89, 7.63, 3.27], [2.69, 5.96, 3.81], [0.89, 9.93, 4.37], [2.68, 8.24, 4.94], [0.89, 6.55, 5.48], [2.66, 10.51, 6.07], [0.9, 8.82, 6.66], [2.65, 7.13, 7.18], [0.91, 11.11, 7.82], [2.65, 9.43, 8.35], [0.9, 7.63, 9.01], [2.8, 6.07, 9.48], [0.91, 9.92, 10.12], [2.84, 8.21, 10.5], [0.89, 6.66, 11.66], [2.71, 10.33, 11.7], [2.7, 8.06, 12.82], [0.89, 9.67, 13.29], [2.68, 5.83, 13.79], [0.9, 7.47, 14.38], [2.7, 9.21, 14.99], [0.9, 10.9, 15.52], [2.68, 6.96, 16.09], [0.9, 8.67, 16.65], [2.69, 10.38, 17.21], [0.9, 6.42, 17.78], [2.68, 8.13, 18.33], [0.9, 9.84, 18.9], [2.68, 5.89, 19.48], [0.9, 7.58, 20.0], [2.68, 9.33, 20.58], [0.9, 11.0, 21.18], [4.46, 11.02, 2.08], [6.26, 9.37, 2.68], [4.47, 7.63, 3.28], [6.26, 5.96, 3.82], [4.46, 9.94, 4.36], [6.26, 8.25, 4.93], [4.47, 6.55, 5.51], [6.24, 10.52, 6.07], [4.46, 8.85, 6.6], [6.27, 7.13, 7.18], [4.42, 11.1, 7.76], [6.22, 9.44, 8.4], [4.45, 7.69, 8.72], [6.37, 6.12, 9.6], [4.38, 10.14, 10.02], [5.58, 8.2, 10.66], [4.42, 6.43, 11.91], [6.32, 10.35, 11.61], [6.26, 8.02, 12.89], [4.53, 9.75, 13.23], [6.21, 5.79, 13.86], [4.46, 7.5, 14.42], [6.27, 9.24, 15.01], [4.5, 10.91, 15.53], [6.25, 6.97, 16.1], [4.47, 8.67, 16.67], [6.26, 10.38, 17.24], [4.47, 6.42, 17.77], [6.26, 8.13, 18.34], [4.47, 9.84, 18.91], [6.26, 5.89, 19.46], [4.47, 7.57, 20.0], [6.26, 9.33, 20.58], [4.47, 11.0, 21.18], [0.96, 2.65, 11.12]]}, "notes_on_the_results": {"doubts": ["For Ag as an interstitial, or on a site beside an interstitial Cu atom, at the boundary: its highest hop along [001] moves 3 atoms at once, by 7.5 Å in all, in a cell only 9.1 Å wide, so its barrier may depend on that width.", "For Ag as an interstitial, or on a site beside an interstitial Cu atom, at the boundary: its highest hop along [1-30] moves 5 atoms at once, by 9.2 Å in all, in a cell only 9.1 Å wide, so its barrier may depend on that width."]}, "run_times": ["search for forms and paths on the learned potential PET-MAD, 24 runs (107 to 161 atoms): 2 to 5,897 s each on 8 vCPUs (AMD EPYC, AMD EPYC 9755, Intel Xeon).", "search for forms and paths on the learned potential PET-MAD, 3 runs (159 to 161 atoms): 45 to 3,610 s each on 16 vCPUs (AMD EPYC, AMD EPYC 9755, Intel Xeon).", "r²SCAN relaxations of forms, paths and saddles in the DFT code, 24 runs (160 to 161 atoms): 65 to 1,849 s each on 16 vCPUs (AMD EPYC, Intel Xeon).", "r²SCAN single point, with a search for lower electronic states, in the DFT code, 13 runs (107 to 160 atoms): 30 to 71 s each on one H200.", "PBEsol stresses of the perfect crystal, for its lattice, in the DFT code (1 atoms): 4 s on 16 vCPUs (AMD EPYC).", "PBEsol single point, with a search for lower electronic states, in the DFT code, 4 runs (159 to 160 atoms): 28 to 30 s each on one H200.", "RPBE stresses of the perfect crystal, for its lattice, in the DFT code (1 atoms): 5 s on 16 vCPUs (AMD EPYC).", "RPBE single point, with a search for lower electronic states, in the DFT code, 4 runs (159 to 160 atoms): 26 to 31 s each on one H200.", "r²SCAN relaxations of forms, paths and saddles in the DFT code, 48 runs (107 to 159 atoms): 112 to 6,587 s each on 8 vCPUs (AMD EPYC, Intel Xeon).", "r²SCAN relaxations of forms, paths and saddles in the DFT code, 19 runs (159 atoms): 10 to 31 s each on one H100.", "force constants on the learned potential PET-MAD, from which DFT's optimiser starts, 17 runs (159 atoms): 53 to 95 s each on 8 vCPUs (AMD EPYC 9755).", "r²SCAN single point, with a search for lower electronic states, in the DFT code, 7 runs (159 atoms): 53 to 61 s each on one H100.", "PBEsol single point, with a search for lower electronic states, in the DFT code, 2 runs (159 atoms): 28 to 41 s each on one H100.", "RPBE single point, with a search for lower electronic states, in the DFT code, 2 runs (159 atoms): 27 to 36 s each on one H100.", "r²SCAN single point, with a search for lower electronic states, in the DFT code, 10 runs (108 to 161 atoms): 371 to 2,583 s each on 16 vCPUs (AMD EPYC, Intel Xeon).", "PBEsol single point, with a search for lower electronic states, in the DFT code, 5 runs (160 to 161 atoms): 453 to 1,325 s each on 16 vCPUs (AMD EPYC, Intel Xeon, Intel Xeon 6975P-C).", "RPBE single point, with a search for lower electronic states, in the DFT code, 5 runs (160 to 161 atoms): 482 to 1,264 s each on 16 vCPUs (AMD EPYC, Intel Xeon, Intel Xeon 6975P-C).", "PBEsol single point, with a search for lower electronic states, in the DFT code, 4 runs (107 to 108 atoms): 311 to 349 s each on 8 vCPUs (AMD EPYC).", "RPBE single point, with a search for lower electronic states, in the DFT code, 4 runs (107 to 108 atoms): 305 to 349 s each on 8 vCPUs (AMD EPYC)."]}